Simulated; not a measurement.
{"material": "P2/c MgWO₄(11-1) on P2/c InTaO₄(11-1)", "family": "junctions of semiconductors and insulators", "design": {"substrate": "InTaO4", "film": "MgWO4", "fit": 1}, "method": "One abrupt interface between two stoichiometric slabs in vacuum, at 0 K, with the film strained to the substrate. Indices are on the axes of each space group's standard setting. Each crystal was relaxed beforehand in r²SCAN+rVV10 in VASP. The learned potential PET-MAD ranked its faces and endings, and with D3 chose the arrangement, and but for magnetic metals and some other magnets set the film's thinning and inner displacements and each slab's far face, which DFT holds as they are. r²SCAN+rVV10 in our DFT code (PAW, 480 eV, dipole correction) relaxed up to 6 Å on each side of the interface, and the same atoms of each slab alone, for up to three pairs of endings. The values are those of the pair with the highest work of separation less the cost of its two cuts, which is the potential's less what the bare slabs gain in DFT. Band edges are those of the unstrained bulk crystals in HSE06, plus any spin–orbit shift from r²SCAN in VASP, lined up by the atoms' potentials in each slab's middle, and followed to the interface along any field there.", "check_against_measurements": {"summary": "The valence offsets were compared with published measurements on 103 pairs, whatever face was measured, and the conduction offsets on 40, many of them derived from measured gaps. They were 0.91 and 0.93 eV off (root mean square). Half of the valence offsets were within 0.38 eV, but 19 missed by over 1 eV, and the worst by 3.9 eV. Sorted afterwards, those with a face that is said to be made neutral by a partly filled plane, or with a warning of a field, did no better than predicting no change, and those with a gap of over 6 eV were about 1.2 eV off. The work and the dipole are unchecked. About a fifth of the library was added after this comparison: most of its magnets, ordered alloys and semimetals, every crystal of over 24 atoms, and those with Pr, Nd or a noble gas.", "properties": {"valence offset": {"bar": "missed, with a mean error in a change of 0.92 eV, against a bar of 0.35 and 1.76 for predicting no change", "least_change_taken_as_resolved": "0.95 eV"}, "conduction offset": {"bar": "missed, with a mean error in a change of 0.70 eV, against a bar of 0.35 and 1.42 for predicting no change", "least_change_taken_as_resolved": "0.95 eV"}}}, "warnings": ["Nothing tests how far the two crystals would react in time, or whether this interface could be grown. Other faces, endings or oxygen contents can give very different values."], "substrate": {"formula": "InTaO4", "space_group": "P2/c", "lattice_lengths_A": [4.837, 5.782, 5.162], "face": "(11-1)", "cells_in_the_ending": 1, "outer_planes_before_relaxing": "O₂, O at 0.4 Å, InTaO at 1.0 Å, InTaO at 1.3 Å", "on_the_relaxed_bare_face": "each element's outermost atom lies at a depth of 0.0 Å for O, 0.8 Å for In and 0.9 Å for Ta", "hse06_gap_eV": 5.36, "r2scan_rvv10_gap_without_spin_orbit_coupling_eV": 4.31, "spin_orbit_coupling_included": true, "bare_ionisation_energy_eV": 8.55, "bare_electron_affinity_eV": 3.19}, "film": {"formula": "MgWO4", "space_group": "P2/c", "lattice_lengths_A": [4.658, 5.651, 4.908], "face": "(11-1)", "cells_in_the_ending": 1, "outer_planes_before_relaxing": "O₂, O at 0.4 Å, MgWO₂ at 1.0 Å, MgW at 1.3 Å", "on_the_relaxed_bare_face": "each element's outermost atom lies at a depth of 0.0 Å for O, 0.7 Å for Mg and 1.0 Å for W", "note": "The lattice lengths are the unstrained crystal's, and the bare levels the strained film's.", "hse06_gap_eV": 4.81, "r2scan_rvv10_gap_without_spin_orbit_coupling_eV": 3.78, "spin_orbit_coupling_included": true, "bare_ionisation_energy_eV": 8.64, "bare_electron_affinity_eV": 3.82}, "fit": "1 cell of MgWO₄(11-1) on 1 of InTaO₄(11-1), with [101] along [101], in 47.5 Å² and 156 atoms; the film is strained by +3.9% and +2.9% in the plane and −2.1% along its normal", "values": {"valence_offset_eV": -0.28, "conduction_offset_eV": -0.82, "work_of_separation_J_per_m2": 2.35, "shortest_distance_across_A": 1.93, "interface_dipole_eV": -0.19, "alignment": "staggered (type II), with the lower conduction edge in MgWO₄ and the higher valence edge in InTaO₄"}, "standard_errors": {}, "definitions": {"valence_offset_eV": "The film's valence edge less the substrate's.", "conduction_offset_eV": "The film's conduction edge less the substrate's.", "work_of_separation_J_per_m2": "The energy to part the interface into two relaxed slabs, with the film still strained.", "shortest_distance_across_A": "The shortest distance between an atom of the substrate and one of the film.", "interface_dipole_eV": "How far joining raises the film's levels against the substrate's, from where a common vacuum level puts them."}, "search": ["the learned potential PET-MAD, with D3's dispersion, relaxed 32 placings, and has a work of separation of 2.27 J/m² for this one", "InTaO₄ ends, before relaxing and in one cell of its face, in O₂, O at 0.4 Å, InTaO at 1.0 Å, InTaO at 1.3 Å", "MgWO₄ ends, before relaxing and in one cell of its face, in O₂, O at 0.4 Å, MgWO₂ at 1.0 Å, MgW at 1.3 Å"], "other_endings": [], "bonding": "shortest distance across 1.93 Å (W–O, the film's atom first); contacts within 1.17 times their covalent radii and 0.7 Å of both atoms' shortest: W–O 2.1 per nm² at 1.93 Å, O–Ta 2.1 per nm² at 1.97 Å, Mg–O 4.2 per nm² at 2.01–2.07 Å, O–In 4.2 per nm² at 2.13–2.27 Å", "structure": {"cell_A": [[6.992, 0.0, 0.0], [3.264, 6.795, 0.0], [0.0, 0.0, 50.4]], "symbols": "O O O Ta In O O In Ta O O O O O O Ta In O O In Ta O O O O O O Ta In O O In Ta O O O O O O Ta In O O In Ta O O O O O O Ta In O O In Ta O O O O O O Ta In O O In Ta O O O O O O Mg W O O W Mg O O O O O O Mg W O O W Mg O O O O O O Mg W O O W Mg O O O O O O Mg W O O W Mg O O O O O O Mg W O O W Mg O O O O O O Mg W O O W Mg O O O O O O Mg W O O W Mg O O O", "substrate_atoms": 72, "positions_from_the_learned_potential_A": [[2.05, 0.81, 6.55], [4.73, 0.9, 6.68], [7.12, 2.93, 6.8], [6.76, 6.57, 7.49], [5.14, 2.87, 7.36], [3.05, 3.4, 7.38], [5.32, 5.09, 7.38], [3.32, 5.52, 7.92], [1.53, 2.2, 7.7], [8.19, 5.46, 8.25], [7.22, 0.72, 8.58], [3.01, 0.87, 8.9], [5.35, 2.68, 9.49], [8.12, 2.79, 9.63], [3.48, 4.8, 9.94], [6.79, 1.38, 10.39], [8.38, 4.74, 10.4], [6.3, 5.24, 10.56], [5.37, 0.14, 10.69], [3.29, 0.63, 10.95], [4.91, 3.99, 10.89], [1.18, 0.56, 11.39], [3.49, 2.6, 11.64], [6.29, 2.71, 11.81], [8.62, 4.55, 12.54], [4.43, 4.65, 12.71], [6.75, 6.7, 12.96], [3.03, 3.24, 13.46], [4.66, 6.62, 13.47], [6.3, 0.32, 13.62], [1.62, 2.02, 13.76], [6.52, 2.51, 13.91], [8.16, 5.89, 13.92], [4.44, 2.42, 14.42], [6.76, 4.48, 14.68], [2.56, 4.58, 14.85], [4.89, 6.42, 15.57], [7.69, 6.53, 15.74], [6.75, 1.79, 16.0], [6.29, 5.12, 16.5], [4.66, 1.7, 16.51], [2.57, 2.19, 16.66], [4.88, 3.89, 16.8], [2.8, 4.39, 16.95], [1.16, 0.97, 16.96], [7.7, 4.3, 17.46], [10.02, 6.36, 17.71], [5.83, 6.46, 17.88], [4.89, 1.5, 18.61], [7.69, 1.61, 18.77], [3.01, 3.66, 19.03], [6.3, 0.2, 19.52], [7.92, 3.57, 19.55], [5.83, 4.07, 19.69], [8.16, 5.77, 19.83], [6.08, 6.27, 19.98], [4.42, 2.85, 19.99], [3.99, 6.18, 20.47], [3.04, 1.44, 20.75], [5.84, 1.54, 20.9], [8.16, 3.38, 21.64], [3.97, 3.49, 21.81], [6.31, 5.52, 22.06], [2.58, 2.08, 22.59], [4.23, 5.46, 22.52], [9.14, 5.95, 22.73], [1.15, 0.85, 22.85], [6.06, 1.34, 22.97], [7.73, 4.73, 23.04], [4.0, 1.25, 23.53], [6.27, 3.31, 23.77], [2.09, 3.39, 23.96], [4.85, 2.29, 43.82], [2.29, 2.41, 43.85], [6.75, 0.29, 43.59], [1.77, 0.45, 43.1], [3.28, 3.52, 42.85], [7.11, 6.63, 43.05], [4.65, 4.78, 43.11], [5.33, 0.92, 42.78], [6.69, 4.54, 42.52], [8.88, 4.52, 42.22], [6.6, 2.52, 41.92], [3.75, 2.46, 41.51], [1.45, 0.57, 41.11], [5.69, 0.46, 40.94], [6.5, 5.3, 40.65], [8.65, 5.33, 40.26], [6.98, 1.96, 40.16], [3.76, 4.92, 40.04], [8.35, 3.1, 39.91], [5.11, 6.07, 39.78], [3.44, 2.69, 39.6], [5.61, 2.73, 39.28], [3.25, 0.74, 39.03], [0.48, 0.65, 38.85], [8.35, 5.58, 38.23], [5.58, 5.49, 38.02], [3.21, 3.49, 37.78], [5.35, 3.54, 37.36], [3.7, 0.18, 37.29], [7.44, 3.13, 37.16], [5.07, 1.32, 37.06], [8.81, 4.27, 36.93], [7.17, 0.91, 36.86], [2.31, 0.95, 36.43], [3.2, 5.75, 36.2], [7.43, 5.66, 35.99], [5.05, 3.78, 35.39], [2.28, 3.69, 35.18], [6.91, 1.69, 34.94], [2.05, 1.74, 34.51], [3.67, 5.18, 34.44], [4.14, 1.33, 34.31], [5.04, 6.32, 34.21], [5.51, 2.47, 34.09], [7.13, 5.91, 34.01], [9.27, 5.95, 33.59], [6.9, 3.95, 33.35], [4.13, 3.86, 33.14], [1.75, 1.98, 32.54], [5.97, 1.9, 32.33], [6.87, 6.69, 32.09], [9.0, 6.73, 31.67], [7.36, 3.38, 31.6], [4.11, 6.32, 31.47], [8.73, 4.52, 31.37], [2.21, 0.67, 31.24], [3.83, 4.11, 31.17], [5.97, 4.15, 30.74], [3.6, 2.15, 30.5], [7.82, 2.06, 30.29], [5.43, 0.18, 29.69], [2.67, 0.11, 29.49], [3.55, 4.9, 29.25], [5.69, 4.94, 28.84], [4.05, 1.59, 28.74], [7.78, 4.52, 28.62], [5.42, 2.73, 28.52], [9.15, 5.66, 28.4], [7.53, 2.33, 28.32], [2.68, 2.36, 27.88], [0.29, 0.37, 27.67], [4.51, 0.28, 27.45], [5.39, 5.2, 26.87], [2.62, 5.11, 26.65], [7.27, 3.1, 26.4], [2.43, 3.16, 25.92], [4.01, 6.6, 25.93], [4.52, 2.76, 25.77], [2.11, 0.93, 25.67], [5.9, 3.91, 25.57], [4.19, 0.5, 25.44], [6.35, 0.55, 25.07], [7.17, 5.36, 24.81], [4.44, 5.26, 24.63]], "relaxed_positions_A": [[2.05, 0.81, 6.55], [4.73, 0.9, 6.68], [7.12, 2.93, 6.8], [6.76, 6.57, 7.49], [5.14, 2.87, 7.36], [3.05, 3.4, 7.38], [5.32, 5.09, 7.38], [3.32, 5.52, 7.92], [1.53, 2.2, 7.7], [8.19, 5.46, 8.25], [7.22, 0.72, 8.58], [3.01, 0.87, 8.9], [5.35, 2.68, 9.49], [8.12, 2.79, 9.63], [3.48, 4.8, 9.94], [6.79, 1.38, 10.39], [8.38, 4.74, 10.4], [6.3, 5.24, 10.56], [5.37, 0.14, 10.69], [3.29, 0.63, 10.95], [4.91, 3.99, 10.89], [1.18, 0.56, 11.39], [3.49, 2.6, 11.64], [6.29, 2.71, 11.81], [8.62, 4.55, 12.54], [4.43, 4.65, 12.71], [6.75, 6.7, 12.96], [3.03, 3.24, 13.46], [4.66, 6.62, 13.47], [6.3, 0.32, 13.62], [1.62, 2.02, 13.76], [6.52, 2.51, 13.91], [8.16, 5.89, 13.92], [4.44, 2.42, 14.42], [6.76, 4.48, 14.68], [2.56, 4.58, 14.85], [4.89, 6.42, 15.57], [7.69, 6.53, 15.74], [6.75, 1.79, 16.0], [6.29, 5.12, 16.5], [4.66, 1.7, 16.51], [2.57, 2.19, 16.66], [4.88, 3.89, 16.8], [2.8, 4.39, 16.95], [1.16, 0.97, 16.96], [7.7, 4.3, 17.46], [10.02, 6.36, 17.71], [5.83, 6.46, 17.88], [4.89, 1.5, 18.61], [7.69, 1.61, 18.78], [3.01, 3.67, 19.04], [6.3, 0.2, 19.53], [7.92, 3.57, 19.56], [5.83, 4.07, 19.7], [8.16, 5.77, 19.83], [6.08, 6.27, 19.98], [4.42, 2.85, 19.99], [3.99, 6.18, 20.48], [3.04, 1.44, 20.75], [5.84, 1.55, 20.91], [8.15, 3.37, 21.65], [3.97, 3.49, 21.82], [6.31, 5.53, 22.06], [2.58, 2.08, 22.6], [4.23, 5.46, 22.53], [9.13, 5.95, 22.73], [1.15, 0.85, 22.86], [6.06, 1.35, 22.98], [7.73, 4.73, 23.04], [4.0, 1.25, 23.54], [6.26, 3.32, 23.78], [2.09, 3.4, 23.97], [4.86, 2.28, 43.84], [2.3, 2.39, 43.87], [6.76, 0.27, 43.61], [1.78, 0.44, 43.12], [3.29, 3.51, 42.87], [7.12, 6.61, 43.07], [4.66, 4.77, 43.13], [5.34, 0.91, 42.8], [6.7, 4.52, 42.53], [8.89, 4.51, 42.24], [6.61, 2.51, 41.94], [3.76, 2.44, 41.52], [1.46, 0.55, 41.13], [5.7, 0.45, 40.95], [6.5, 5.28, 40.67], [8.66, 5.32, 40.27], [6.99, 1.95, 40.18], [3.76, 4.91, 40.06], [8.35, 3.09, 39.93], [5.12, 6.05, 39.8], [3.45, 2.68, 39.62], [5.62, 2.72, 39.3], [3.26, 0.72, 39.05], [0.49, 0.63, 38.87], [8.36, 5.57, 38.25], [5.59, 5.48, 38.04], [3.22, 3.48, 37.8], [5.35, 3.52, 37.38], [3.71, 0.17, 37.3], [7.45, 3.11, 37.18], [5.08, 1.31, 37.08], [8.82, 4.25, 36.95], [7.18, 0.9, 36.87], [2.32, 0.94, 36.45], [3.21, 5.73, 36.21], [7.44, 5.65, 36.0], [5.06, 3.77, 35.4], [2.29, 3.68, 35.19], [6.91, 1.68, 34.96], [2.05, 1.72, 34.53], [3.67, 5.16, 34.46], [4.15, 1.31, 34.33], [5.05, 6.3, 34.23], [5.52, 2.45, 34.1], [7.14, 5.89, 34.03], [9.27, 5.94, 33.61], [6.91, 3.93, 33.37], [4.14, 3.85, 33.16], [1.76, 1.97, 32.56], [5.98, 1.88, 32.35], [6.88, 6.68, 32.11], [9.01, 6.72, 31.69], [7.37, 3.36, 31.61], [4.12, 6.31, 31.49], [8.74, 4.5, 31.38], [2.22, 0.65, 31.26], [3.84, 4.09, 31.18], [5.97, 4.14, 30.76], [3.61, 2.13, 30.52], [7.83, 2.05, 30.31], [5.44, 0.18, 29.71], [2.67, 0.1, 29.5], [3.55, 4.89, 29.26], [5.69, 4.94, 28.85], [4.06, 1.58, 28.76], [7.79, 4.52, 28.64], [5.43, 2.72, 28.54], [9.15, 5.66, 28.41], [7.54, 2.32, 28.33], [2.68, 2.35, 27.9], [0.3, 0.36, 27.68], [4.51, 0.27, 27.46], [5.39, 5.19, 26.88], [2.62, 5.11, 26.66], [7.27, 3.1, 26.41], [2.42, 3.16, 25.94], [4.01, 6.59, 25.94], [4.52, 2.76, 25.78], [2.11, 0.93, 25.68], [5.89, 3.91, 25.58], [4.19, 0.5, 25.45], [6.35, 0.55, 25.09], [7.17, 5.36, 24.82], [4.44, 5.25, 24.64]], "largest_force_eV_per_A": 0.027}, "notes_on_the_results": {"warnings": ["In the slab of MgWO₄, the elements' potentials have shifted from the bulk's by amounts that differ by 0.27 eV, and their mean places its edges."]}, "run_times": ["structure search with the learned potential PET-MAD and D3 (156 atoms): 822 s on 16 vCPUs (AMD EPYC).", "r²SCAN+rVV10 potentials and edges of a bulk crystal in our DFT code, 2 runs (12 atoms): 5 s each on 16 vCPUs (AMD EPYC).", "HSE06 band edges of a bulk crystal in our DFT code, 2 runs (12 atoms): 8 to 13 s each on 16 vCPUs (AMD EPYC).", "r²SCAN+rVV10 relaxation of a slab in our DFT code, 3 runs (72 to 156 atoms): 78 to 296 s each on 16 vCPUs (AMD EPYC, Intel Xeon).", "r²SCAN+rVV10 single point of a slab in our DFT code, 3 runs (72 to 156 atoms): 29 to 247 s each on 16 vCPUs (AMD EPYC, Intel Xeon)."]}